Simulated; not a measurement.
{"title": "Electromigration through the bulk of Zr4Al3: activation energies and diffusion coefficients", "crystal": {"formula": "Zr4Al3", "structure": "space group P6/mmm", "space group": "P6/mmm (191)", "r²SCAN conventional cell's edges in Å, and its angles": [5.443, 5.443, 5.382, 90.0, 90.0, 120.0]}, "method": "Plane-wave PAW DFT in our DFT code, in a periodic cell of 112 sites, at the perfect crystal's lattice at 0 K, with no spin–orbit coupling or zero-point energy. The learned potential PET-MAD proposed the starting structures, and gives none of the values. Structures and vibrations are r²SCAN's, without spin, with 0.25 eV of Gaussian smearing and k-points about 0.19 Å⁻¹ apart. Energies are single points on an interpolated mesh that is three times as fine, extrapolated from 0.15 eV of smearing to none, each with a search for lower electronic and magnetic states at 0.33 Å⁻¹. PBEsol and RPBE take those structures, scaled to their own volumes of the crystal. The smooth cutoff's middle is 360 eV in r²SCAN and 360 eV in the others. Each energy is corrected to zero pressure, by r²SCAN's stress and bulk modulus. Saddles are from climbing-image elastic bands, and each carrier counts only the lowest routes that were found. The Zr antisite with a vacancy needed a wider cell, of 189 sites, which has its own k-points, and its softest vibrations raised to 1.0 THz. The divacancy needed a wider cell, of 189 sites, which has its own k-points, and its softest vibrations raised to 1.0 THz.", "lab_check": "This method missed its lab check. The main method differed from the measured values of 12 energies of vacancies' formation and migration by 12% on average; 5 elements' activation energies of self-diffusion by 3% on average; 5 elements' diffusion coefficients at high temperatures by a factor of 6.9 on average (all too low); 7 tracers' activation energies in compounds by 27% on average (5 too high); and 4 tracers' diffusion coefficients in compounds by a factor of 110 on average (all too low). Those are in Al, Co, Cu, Mo, MoSi2, Ni2Si, Ni3Al, NiAl, TiAl and W, and we found no firm value for Ru, Rh or Ir. Only the compounds' tracers were outside our limits. Compounds were taken as exactly stoichiometric, though a slight excess of one element can move their energies by more than these misses.", "our_tests": "In r²SCAN, in five or six crystals of high symmetry, cells of over twice the size moved 24 single defects' formation energies by 2% on average (0.13 eV at most), and 10 vacancies' barriers by 2% (0.08 eV). One of those cells' 9 searches for an interstitial missed its lowest form, by 0.2 eV. Denser k-points moved such energies by under 1% on average, and prefactors by up to threefold. A second search, on another potential, repeated 20 of 20 defects' barriers, and VASP's single points differed on 13 by under 1% on average (0.04 eV at most). A search can still miss a lower form or route. ", "about": "A current moves atoms by biasing their diffusion, and this gives that diffusion through the bulk, from the listed carriers alone. Their walks' count of parallel paths can be threefold off. A narrow line's surfaces and boundaries are usually faster. An activation energy is the slope of an Arrhenius plot at 300 °C, and includes the carrier's formation. An element's D is its drift speed under a unit force on its atoms, times kT. It counts only net transport. Cycles that swap like atoms add nothing to it, so a tracer can diffuse many times faster, with a lower activation energy. The faster element's drift first changes the composition, while a void needs whole formula units to leave, whose D is that with the composition kept. The divacancy has one vacancy of each element, and an antisite's vacancy is on the sites that the antisite has joined. Defects are dilute and in equilibrium, which a real film may be far from at 400 °C or less. All methods take their entropies from r²SCAN's classical harmonic vibrations, with any under 1.0 THz raised to that, and with an even thermal expansion to first order. Electrons' and spins' entropies are left out. A compound's formation energies are effective ones: the slope of the Arrhenius plot of a defect's number at 300 °C, at a fixed composition, which is about zero for the defect that holds an excess. An excess of either element is held in solution, though a real crystal may shed it as another phase. The temperatures stand for a working chip, an accelerated test and the hottest step in making its wiring, at zero pressure. The current's force isn't calculated here.", "carriers that rest as other defects, in r²SCAN": {"Zr interstitial": "Zr on Al's site and Al interstitial"}, "by composition": {"stoichiometric": {"in the basal plane": {"each carrier's activation energy at its limiting saddle, eV": {"Al vacancy": {"r²SCAN": 3.3, "PBEsol": 3.09, "RPBE": 2.93}, "Zr vacancy": {"r²SCAN": 5.27, "PBEsol": 5.05, "RPBE": 4.77}, "Zr antisite with a vacancy": {"r²SCAN": 4.93, "PBEsol": 4.57, "RPBE": 4.44}, "divacancy": {"r²SCAN": 5.85, "PBEsol": 5.57, "RPBE": 5.27}, "Al interstitial": {"r²SCAN": 4.57, "PBEsol": 4.32, "RPBE": 4.17}, "Zr interstitial": {"r²SCAN": 5.35, "PBEsol": 4.93, "RPBE": 5.03}}, "Al": {"set mainly, in r²SCAN at 300 °C, by the": "Al vacancy", "activation energy, eV": {"r²SCAN": 3.3, "PBEsol": 3.09, "RPBE": 2.93, "spread": "0.37 eV, or 12% of their mean size"}, "r²SCAN prefactor, cm²/s": 0.05, "r²SCAN activation volume, in atoms' volumes": 0.7, "log10 of D, in cm²/s": {"100 °C": {"r²SCAN": -45.9, "PBEsol": -43.1, "RPBE": -40.9, "spread": 5.0}, "300 °C": {"r²SCAN": -30.4, "PBEsol": -28.5, "RPBE": -27.1, "spread": 3.3}, "400 °C": {"r²SCAN": -26.1, "PBEsol": -24.5, "RPBE": -23.3, "spread": 2.8}}}, "Zr": {"set mainly, in r²SCAN at 300 °C, by the": "Zr antisite with a vacancy", "activation energy, eV": {"r²SCAN": 4.95, "PBEsol": 4.57, "RPBE": 4.42, "spread": "0.53 eV, or 11% of their mean size"}, "r²SCAN prefactor, cm²/s": 1.0, "r²SCAN activation volume, in atoms' volumes": 0.8, "log10 of D, in cm²/s": {"100 °C": {"r²SCAN": -66.8, "PBEsol": -61.7, "RPBE": -59.7, "spread": 7.1}, "300 °C": {"r²SCAN": -43.5, "PBEsol": -40.3, "RPBE": -38.9, "spread": 4.6}, "400 °C": {"r²SCAN": -37.0, "PBEsol": -34.3, "RPBE": -33.1, "spread": 3.9}}}, "whole formula units": {"set mainly, in r²SCAN at 300 °C, by the": "Zr antisite with a vacancy", "activation energy, eV": {"r²SCAN": 4.95, "PBEsol": 4.57, "RPBE": 4.42, "spread": "0.53 eV, or 11% of their mean size"}, "r²SCAN prefactor, cm²/s": 2.0, "r²SCAN activation volume, in atoms' volumes": 0.8, "log10 of D, in cm²/s": {"100 °C": {"r²SCAN": -66.6, "PBEsol": -61.5, "RPBE": -59.5, "spread": 7.1}, "300 °C": {"r²SCAN": -43.3, "PBEsol": -40.0, "RPBE": -38.6, "spread": 4.7}, "400 °C": {"r²SCAN": -36.8, "PBEsol": -34.0, "RPBE": -32.8, "spread": 4.0}}}}, "along c": {"each carrier's activation energy at its limiting saddle, eV": {"Al vacancy": {"r²SCAN": 8.9, "PBEsol": 8.34, "RPBE": 8.09}, "Zr vacancy": {"r²SCAN": 2.63, "PBEsol": 2.51, "RPBE": 2.29}, "Zr antisite with a vacancy": {"r²SCAN": 8.77, "PBEsol": 8.29, "RPBE": 8.01}, "divacancy": {"r²SCAN": 6.53, "PBEsol": 6.23, "RPBE": 5.9}, "Al interstitial": {"r²SCAN": 5.43, "PBEsol": 5.07, "RPBE": 4.96}, "Zr interstitial": {"r²SCAN": 5.81, "PBEsol": 5.44, "RPBE": 5.36}}, "Al": {"set mainly, in r²SCAN at 300 °C, by the": "Al interstitial", "activation energy, eV": {"r²SCAN": 5.43, "PBEsol": 5.07, "RPBE": 4.96, "spread": "0.47 eV, or 9% of their mean size"}, "r²SCAN prefactor, cm²/s": 70.0, "r²SCAN activation volume, in atoms' volumes": 0.46, "log10 of D, in cm²/s": {"100 °C": {"r²SCAN": -71.5, "PBEsol": -66.6, "RPBE": -65.2, "spread": 6.3}, "300 °C": {"r²SCAN": -45.9, "PBEsol": -42.7, "RPBE": -41.8, "spread": 4.1}, "400 °C": {"r²SCAN": -38.8, "PBEsol": -36.1, "RPBE": -35.3, "spread": 3.5}}}, "Zr": {"set mainly, in r²SCAN at 300 °C, by the": "Zr vacancy", "activation energy, eV": {"r²SCAN": 2.63, "PBEsol": 2.51, "RPBE": 2.29, "spread": "0.34 eV, or 14% of their mean size"}, "r²SCAN prefactor, cm²/s": 0.02, "r²SCAN activation volume, in atoms' volumes": 0.47, "log10 of D, in cm²/s": {"100 °C": {"r²SCAN": -37.3, "PBEsol": -35.6, "RPBE": -32.7, "spread": 4.6}, "300 °C": {"r²SCAN": -24.8, "PBEsol": -23.8, "RPBE": -21.9, "spread": 2.9}, "400 °C": {"r²SCAN": -21.4, "PBEsol": -20.5, "RPBE": -18.9, "spread": 2.5}}}, "whole formula units": {"set mainly, in r²SCAN at 300 °C, by the": "Al interstitial", "activation energy, eV": {"r²SCAN": 5.43, "PBEsol": 5.07, "RPBE": 4.96, "spread": "0.47 eV, or 9% of their mean size"}, "r²SCAN prefactor, cm²/s": 200.0, "r²SCAN activation volume, in atoms' volumes": 0.46, "log10 of D, in cm²/s": {"100 °C": {"r²SCAN": -71.1, "PBEsol": -66.2, "RPBE": -64.9, "spread": 6.2}, "300 °C": {"r²SCAN": -45.5, "PBEsol": -42.3, "RPBE": -41.5, "spread": 4.0}, "400 °C": {"r²SCAN": -38.4, "PBEsol": -35.7, "RPBE": -35.0, "spread": 3.4}}}}}, "0.2 at.% more Al": {"in the basal plane": {"each carrier's activation energy at its limiting saddle, eV": {"Al vacancy": {"r²SCAN": 4.21, "PBEsol": 3.9, "RPBE": 3.74}, "Zr vacancy": {"r²SCAN": 4.59, "PBEsol": 4.44, "RPBE": 4.16}, "Zr antisite with a vacancy": {"r²SCAN": 7.44, "PBEsol": 6.8, "RPBE": 6.67}, "divacancy": {"r²SCAN": 6.07, "PBEsol": 5.78, "RPBE": 5.47}, "Al interstitial": {"r²SCAN": 3.66, "PBEsol": 3.51, "RPBE": 3.35}, "Zr interstitial": {"r²SCAN": 6.03, "PBEsol": 5.54, "RPBE": 5.64}}, "Al": {"set mainly, in r²SCAN at 300 °C, by the": "Al interstitial", "activation energy, eV": {"r²SCAN": 3.63, "PBEsol": 3.51, "RPBE": 3.38, "spread": "0.25 eV, or 7% of their mean size"}, "r²SCAN prefactor, cm²/s": 0.02, "r²SCAN activation volume, in atoms' volumes": 0.32, "log10 of D, in cm²/s": {"100 °C": {"r²SCAN": -50.8, "PBEsol": -48.8, "RPBE": -46.9, "spread": 3.9}, "300 °C": {"r²SCAN": -33.7, "PBEsol": -32.2, "RPBE": -31.1, "spread": 2.6}, "400 °C": {"r²SCAN": -28.9, "PBEsol": -27.6, "RPBE": -26.7, "spread": 2.2}}}, "Zr": {"set mainly, in r²SCAN at 300 °C, by the": "Zr vacancy", "activation energy, eV": {"r²SCAN": 4.59, "PBEsol": 4.44, "RPBE": 4.16, "spread": "0.43 eV, or 10% of their mean size"}, "r²SCAN prefactor, cm²/s": 0.01, "r²SCAN activation volume, in atoms' volumes": 1.0, "log10 of D, in cm²/s": {"100 °C": {"r²SCAN": -64.0, "PBEsol": -61.9, "RPBE": -58.2, "spread": 5.8}, "300 °C": {"r²SCAN": -42.3, "PBEsol": -41.0, "RPBE": -38.6, "spread": 3.7}, "400 °C": {"r²SCAN": -36.3, "PBEsol": -35.2, "RPBE": -33.1, "spread": 3.2}}}, "whole formula units": {"set mainly, in r²SCAN at 300 °C, by the": "Zr vacancy", "activation energy, eV": {"r²SCAN": 4.59, "PBEsol": 4.44, "RPBE": 4.16, "spread": "0.43 eV, or 10% of their mean size"}, "r²SCAN prefactor, cm²/s": 0.02, "r²SCAN activation volume, in atoms' volumes": 1.0, "log10 of D, in cm²/s": {"100 °C": {"r²SCAN": -63.7, "PBEsol": -61.7, "RPBE": -58.0, "spread": 5.7}, "300 °C": {"r²SCAN": -42.1, "PBEsol": -40.7, "RPBE": -38.3, "spread": 3.8}, "400 °C": {"r²SCAN": -36.1, "PBEsol": -34.9, "RPBE": -32.9, "spread": 3.2}}}}, "along c": {"each carrier's activation energy at its limiting saddle, eV": {"Al vacancy": {"r²SCAN": 9.81, "PBEsol": 9.15, "RPBE": 8.9}, "Zr vacancy": {"r²SCAN": 1.95, "PBEsol": 1.9, "RPBE": 1.68}, "Zr antisite with a vacancy": {"r²SCAN": 11.27, "PBEsol": 10.52, "RPBE": 10.24}, "divacancy": {"r²SCAN": 6.76, "PBEsol": 6.43, "RPBE": 6.11}, "Al interstitial": {"r²SCAN": 4.52, "PBEsol": 4.26, "RPBE": 4.15}, "Zr interstitial": {"r²SCAN": 6.5, "PBEsol": 6.05, "RPBE": 5.97}}, "Al": {"set mainly, in r²SCAN at 300 °C, by the": "Al interstitial", "activation energy, eV": {"r²SCAN": 4.52, "PBEsol": 4.26, "RPBE": 4.15, "spread": "0.37 eV, or 9% of their mean size"}, "r²SCAN prefactor, cm²/s": 0.5, "r²SCAN activation volume, in atoms' volumes": 0.4, "log10 of D, in cm²/s": {"100 °C": {"r²SCAN": -61.3, "PBEsol": -57.7, "RPBE": -56.4, "spread": 4.9}, "300 °C": {"r²SCAN": -40.0, "PBEsol": -37.7, "RPBE": -36.8, "spread": 3.2}, "400 °C": {"r²SCAN": -34.1, "PBEsol": -32.1, "RPBE": -31.4, "spread": 2.7}}}, "Zr": {"set mainly, in r²SCAN at 300 °C, by the": "Zr vacancy", "activation energy, eV": {"r²SCAN": 1.95, "PBEsol": 1.9, "RPBE": 1.68, "spread": "0.27 eV, or 15% of their mean size"}, "r²SCAN prefactor, cm²/s": 0.0005, "r²SCAN activation volume, in atoms' volumes": 0.42, "log10 of D, in cm²/s": {"100 °C": {"r²SCAN": -29.6, "PBEsol": -29.0, "RPBE": -26.0, "spread": 3.6}, "300 °C": {"r²SCAN": -20.4, "PBEsol": -20.0, "RPBE": -18.1, "spread": 2.3}, "400 °C": {"r²SCAN": -17.9, "PBEsol": -17.5, "RPBE": -15.9, "spread": 2.0}}}, "whole formula units": {"set mainly, in r²SCAN at 300 °C, by the": "Al interstitial", "activation energy, eV": {"r²SCAN": 4.52, "PBEsol": 4.26, "RPBE": 4.15, "spread": "0.37 eV, or 9% of their mean size"}, "r²SCAN prefactor, cm²/s": 1.0, "r²SCAN activation volume, in atoms' volumes": 0.4, "log10 of D, in cm²/s": {"100 °C": {"r²SCAN": -61.0, "PBEsol": -57.4, "RPBE": -56.0, "spread": 5.0}, "300 °C": {"r²SCAN": -39.7, "PBEsol": -37.3, "RPBE": -36.5, "spread": 3.2}, "400 °C": {"r²SCAN": -33.7, "PBEsol": -31.7, "RPBE": -31.0, "spread": 2.7}}}}}, "0.2 at.% more Zr": {"in the basal plane": {"each carrier's activation energy at its limiting saddle, eV": {"Al vacancy": {"r²SCAN": 2.39, "PBEsol": 2.28, "RPBE": 2.12}, "Zr vacancy": {"r²SCAN": 5.96, "PBEsol": 5.66, "RPBE": 5.38}, "Zr antisite with a vacancy": {"r²SCAN": 2.43, "PBEsol": 2.34, "RPBE": 2.2}, "divacancy": {"r²SCAN": 5.62, "PBEsol": 5.37, "RPBE": 5.07}, "Al interstitial": {"r²SCAN": 5.48, "PBEsol": 5.13, "RPBE": 4.98}, "Zr interstitial": {"r²SCAN": 4.67, "PBEsol": 4.33, "RPBE": 4.42}}, "Al": {"set mainly, in r²SCAN at 300 °C, by the": "Al vacancy", "activation energy, eV": {"r²SCAN": 2.39, "PBEsol": 2.28, "RPBE": 2.12, "spread": "0.27 eV, or 12% of their mean size"}, "r²SCAN prefactor, cm²/s": 0.0003, "r²SCAN activation volume, in atoms' volumes": 0.64, "log10 of D, in cm²/s": {"100 °C": {"r²SCAN": -35.7, "PBEsol": -34.2, "RPBE": -32.1, "spread": 3.6}, "300 °C": {"r²SCAN": -24.5, "PBEsol": -23.5, "RPBE": -22.1, "spread": 2.4}, "400 °C": {"r²SCAN": -21.4, "PBEsol": -20.5, "RPBE": -19.3, "spread": 2.1}}}, "Zr": {"set mainly, in r²SCAN at 300 °C, by the": "Zr antisite with a vacancy", "activation energy, eV": {"r²SCAN": 2.44, "PBEsol": 2.34, "RPBE": 2.18, "spread": "0.26 eV, or 11% of their mean size"}, "r²SCAN prefactor, cm²/s": 1e-06, "r²SCAN activation volume, in atoms' volumes": 0.64, "log10 of D, in cm²/s": {"100 °C": {"r²SCAN": -38.9, "PBEsol": -37.5, "RPBE": -35.4, "spread": 3.5}, "300 °C": {"r²SCAN": -27.3, "PBEsol": -26.5, "RPBE": -25.1, "spread": 2.2}, "400 °C": {"r²SCAN": -24.1, "PBEsol": -23.4, "RPBE": -22.3, "spread": 1.8}}}, "whole formula units": {"set mainly, in r²SCAN at 300 °C, by the": "Zr antisite with a vacancy", "activation energy, eV": {"r²SCAN": 2.44, "PBEsol": 2.34, "RPBE": 2.18, "spread": "0.26 eV, or 11% of their mean size"}, "r²SCAN prefactor, cm²/s": 2e-06, "r²SCAN activation volume, in atoms' volumes": 0.64, "log10 of D, in cm²/s": {"100 °C": {"r²SCAN": -38.6, "PBEsol": -37.3, "RPBE": -35.2, "spread": 3.4}, "300 °C": {"r²SCAN": -27.1, "PBEsol": -26.2, "RPBE": -24.9, "spread": 2.2}, "400 °C": {"r²SCAN": -23.9, "PBEsol": -23.2, "RPBE": -22.0, "spread": 1.9}}}}, "along c": {"each carrier's activation energy at its limiting saddle, eV": {"Al vacancy": {"r²SCAN": 7.99, "PBEsol": 7.53, "RPBE": 7.28}, "Zr vacancy": {"r²SCAN": 3.32, "PBEsol": 3.12, "RPBE": 2.9}, "Zr antisite with a vacancy": {"r²SCAN": 6.26, "PBEsol": 6.06, "RPBE": 5.77}, "divacancy": {"r²SCAN": 6.3, "PBEsol": 6.02, "RPBE": 5.7}, "Al interstitial": {"r²SCAN": 6.34, "PBEsol": 5.88, "RPBE": 5.78}, "Zr interstitial": {"r²SCAN": 5.13, "PBEsol": 4.83, "RPBE": 4.75}}, "Al": {"set mainly, in r²SCAN at 300 °C, by the": "Al interstitial", "activation energy, eV": {"r²SCAN": 6.34, "PBEsol": 5.88, "RPBE": 5.78, "spread": "0.56 eV, or 9% of their mean size"}, "r²SCAN prefactor, cm²/s": 10000.0, "r²SCAN activation volume, in atoms' volumes": 0.51, "log10 of D, in cm²/s": {"100 °C": {"r²SCAN": -81.7, "PBEsol": -75.4, "RPBE": -74.0, "spread": 7.7}, "300 °C": {"r²SCAN": -51.8, "PBEsol": -47.7, "RPBE": -46.8, "spread": 5.0}, "400 °C": {"r²SCAN": -43.5, "PBEsol": -40.0, "RPBE": -39.3, "spread": 4.2}}}, "Zr": {"set mainly, in r²SCAN at 300 °C, by the": "Zr vacancy", "activation energy, eV": {"r²SCAN": 3.31, "PBEsol": 3.12, "RPBE": 2.9, "spread": "0.42 eV, or 13% of their mean size"}, "r²SCAN prefactor, cm²/s": 0.8, "r²SCAN activation volume, in atoms' volumes": 0.51, "log10 of D, in cm²/s": {"100 °C": {"r²SCAN": -44.9, "PBEsol": -42.2, "RPBE": -39.3, "spread": 5.6}, "300 °C": {"r²SCAN": -29.3, "PBEsol": -27.5, "RPBE": -25.6, "spread": 3.7}, "400 °C": {"r²SCAN": -24.9, "PBEsol": -23.4, "RPBE": -21.8, "spread": 3.1}}}, "whole formula units": {"set mainly, in r²SCAN at 300 °C, by the": "Al interstitial", "activation energy, eV": {"r²SCAN": 6.34, "PBEsol": 5.88, "RPBE": 5.78, "spread": "0.56 eV, or 9% of their mean size"}, "r²SCAN prefactor, cm²/s": 20000.0, "r²SCAN activation volume, in atoms' volumes": 0.51, "log10 of D, in cm²/s": {"100 °C": {"r²SCAN": -81.3, "PBEsol": -75.0, "RPBE": -73.7, "spread": 7.6}, "300 °C": {"r²SCAN": -51.4, "PBEsol": -47.3, "RPBE": -46.5, "spread": 4.9}, "400 °C": {"r²SCAN": -43.1, "PBEsol": -39.6, "RPBE": -38.9, "spread": 4.2}}}}}}, "for reference, copper, calculated alike": {"set mainly, in r²SCAN at 300 °C, by the": "Cu vacancy", "activation energy, eV": {"r²SCAN": 1.96, "PBEsol": 2.07, "RPBE": 1.68, "spread": "0.39 eV, or 20% of their mean size"}, "r²SCAN prefactor, cm²/s": 0.05, "r²SCAN activation volume, in atoms' volumes": 0.83, "log10 of D, in cm²/s": {"100 °C": {"r²SCAN": -27.8, "PBEsol": -29.3, "RPBE": -24.1, "spread": 5.2}, "300 °C": {"r²SCAN": -18.6, "PBEsol": -19.5, "RPBE": -16.1, "spread": 3.4}, "400 °C": {"r²SCAN": -16.0, "PBEsol": -16.8, "RPBE": -13.9, "spread": 2.9}}}, "doubts": ["Some of these results are doubtful; see the notes after them."], "notes_on_the_results": {"doubts": ["It leaves out the Al antisite with a vacancy, which could be faster.", "For the Al vacancy: The potential's search left paths untried or unsettled that might be lower along c.", "For the Zr vacancy: The potential's search left paths untried or unsettled that might be lower in the basal plane.", "For the Zr antisite with a vacancy: The potential's search left paths untried or unsettled that might be lower along c. The search found other magnetic states, lower by up to 0.12 eV in r²SCAN. Their energies are used, but their structures weren't relaxed again. r²SCAN tends to overstate metals' magnetism.", "For the divacancy: The potential's search left paths untried or unsettled that might be lower along c. The search found other magnetic states, lower by up to 0.18 eV in r²SCAN. Their energies are used, but their structures weren't relaxed again. r²SCAN tends to overstate metals' magnetism.", "For the Al interstitial: The potential's search left paths untried or unsettled that might be lower.", "For the Zr interstitial: The potential's search left paths untried or unsettled that might be lower."]}}